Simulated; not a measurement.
{"material": "P6₃/mmc GaSe(0001) on I4₁/amd GdVO₄(100)", "family": "junctions of semiconductors and insulators", "design": {"substrate": "GdVO4", "film": "GaSe P6_3/mmc", "fit": 1}, "method": "One abrupt interface between two stoichiometric slabs in vacuum, at 0 K, with the film strained to the substrate. Indices are on the axes of each space group's standard setting. Each crystal was relaxed beforehand in r²SCAN+rVV10 in VASP. The learned potential PET-MAD ranked its faces and endings, and with D3 chose the arrangement, and but for magnetic metals and some other magnets set the film's thinning and inner displacements and each slab's far face, which DFT holds as they are. r²SCAN+rVV10 in our DFT code (PAW, 480 eV, dipole correction) relaxed up to 6 Å on each side of the interface, and the same atoms of each slab alone, for up to three pairs of endings. The values are those of the pair with the highest work of separation less the cost of its two cuts, which is the potential's less what the bare slabs gain in DFT. Band edges are those of the unstrained bulk crystals in HSE06, plus any spin–orbit shift from r²SCAN in VASP, lined up by the atoms' potentials in each slab's middle, and followed to the interface along any field there.", "check_against_measurements": {"summary": "The valence offsets were compared with published measurements on 103 pairs, whatever face was measured, and the conduction offsets on 40, many of them derived from measured gaps. They were 0.91 and 0.93 eV off (root mean square). Half of the valence offsets were within 0.38 eV, but 19 missed by over 1 eV, and the worst by 3.9 eV. Sorted afterwards, those with a face that is said to be made neutral by a partly filled plane, or with a warning of a field, did no better than predicting no change, and those with a gap of over 6 eV were about 1.2 eV off. The work and the dipole are unchecked. About a fifth of the library was added after this comparison: most of its magnets, ordered alloys and semimetals, every crystal of over 24 atoms, and those with Pr, Nd or a noble gas.", "properties": {"valence offset": {"bar": "missed, with a mean error in a change of 0.92 eV, against a bar of 0.35 and 1.76 for predicting no change", "least_change_taken_as_resolved": "0.95 eV"}, "conduction offset": {"bar": "missed, with a mean error in a change of 0.70 eV, against a bar of 0.35 and 1.42 for predicting no change", "least_change_taken_as_resolved": "0.95 eV"}}}, "known_limit": "Where our DFT code holds a lanthanide's 4f shell in the core, it uses pslibrary's PAW files with an added f projector. That projector was set by agreement with VASP, so a repeat in VASP isn't wholly independent.", "warnings": ["The 4f electrons of Gd are held in the core, as for a trivalent atom, by pslibrary's PAW files with an added f projector that was set by agreement with VASP.", "Nothing tests how far the two crystals would react in time, or whether this interface could be grown. Other faces, endings or oxygen contents can give very different values."], "substrate": {"formula": "GdVO4", "space_group": "I4_1/amd", "lattice_lengths_A": [7.159, 7.159, 6.317], "face": "(100)", "cells_in_the_ending": 1, "outer_planes_before_relaxing": "O₂, Gd₂V₂O₄ at 1.3 Å, O₂ at 2.6 Å", "on_the_relaxed_bare_face": "each element's outermost atom lies at a depth of 0.0 Å for O, 1.2 Å for V and 1.3 Å for Gd", "hse06_gap_eV": 4.46, "r2scan_rvv10_gap_without_spin_orbit_coupling_eV": 3.31, "spin_orbit_coupling_included": true, "bare_ionisation_energy_eV": 8.59, "bare_electron_affinity_eV": 4.13}, "film": {"formula": "GaSe", "space_group": "P6_3/mmc", "lattice_lengths_A": [3.757, 3.757, 16.024], "face": "(0001)", "cells_in_the_ending": 1, "outer_planes_before_relaxing": "Se, Ga at 1.2 Å", "on_the_relaxed_bare_face": "each element's outermost atom lies at a depth of 0.0 Å for Se and 1.2 Å for Ga", "note": "The lattice lengths are the unstrained crystal's, and the bare levels the strained film's.", "hse06_gap_eV": 1.79, "r2scan_rvv10_gap_without_spin_orbit_coupling_eV": 1.41, "spin_orbit_coupling_included": true, "bare_ionisation_energy_eV": 5.33, "bare_electron_affinity_eV": 3.54}, "fit": "4 cells of GaSe(0001) on 1 of GdVO₄(100), with [1-100] along [001], in 45.2 Å² and 120 atoms; the film is strained by −2.9% and −4.7% in the plane and +2.3% along its normal", "values": {"valence_offset_eV": 3.02, "conduction_offset_eV": 0.35, "work_of_separation_J_per_m2": 0.33, "shortest_distance_across_A": 3.01, "interface_dipole_eV": -0.24, "alignment": "staggered (type II), with the lower conduction edge in GdVO₄ and the higher valence edge in GaSe"}, "standard_errors": {}, "definitions": {"valence_offset_eV": "The film's valence edge less the substrate's.", "conduction_offset_eV": "The film's conduction edge less the substrate's.", "work_of_separation_J_per_m2": "The energy to part the interface into two relaxed slabs, with the film still strained.", "shortest_distance_across_A": "The shortest distance between an atom of the substrate and one of the film.", "interface_dipole_eV": "How far joining raises the film's levels against the substrate's, from where a common vacuum level puts them."}, "search": ["the learned potential PET-MAD, with D3's dispersion, relaxed 32 placings, and has a work of separation of 0.37 J/m² for this one", "GdVO₄ ends, before relaxing and in one cell of its face, in O₂, Gd₂V₂O₄ at 1.3 Å, O₂ at 2.6 Å", "GaSe ends, before relaxing and in one cell of its face, in Se, Ga at 1.2 Å", "the potential has no spin, and was given Y in place of Gd"], "other_endings": [], "bonding": "shortest distance across 3.01 Å (Se–O, the film's atom first); contacts within 1.17 times their covalent radii and 0.7 Å of both atoms' shortest: Se–Gd 2.2 per nm² at 3.61 Å", "structure": {"cell_A": [[6.317, 0.0, 0.0], [0.0, 7.159, 0.0], [0.0, 0.0, 57.6]], "symbols": "O O Gd Gd V V O O O O O O O O Gd Gd V V O O O O O O O O Gd Gd V V O O O O O O O O Gd Gd V V O O O O O O O O Gd Gd V V O O O O O O O O Gd Gd V V O O O O O O Se Ga Ga Se Se Ga Ga Se Se Ga Ga Se Se Ga Ga Se Se Ga Ga Se Se Ga Ga Se Se Ga Ga Se Se Ga Ga Se Se Ga Ga Se Se Ga Ga Se Se Ga Ga Se Se Ga Ga Se", "substrate_atoms": 72, "positions_from_the_learned_potential_A": [[5.16, 3.58, 6.85], [5.9, 0.0, 6.85], [1.53, 7.16, 8.16], [3.21, 3.58, 8.16], [0.0, 3.58, 8.03], [4.74, 7.16, 8.03], [1.14, 2.27, 7.98], [3.6, 1.3, 7.98], [1.14, 4.88, 7.97], [3.6, 5.85, 7.97], [5.81, 7.15, 9.4], [5.25, 3.58, 9.4], [2.05, 7.15, 10.33], [2.69, 3.58, 10.33], [4.74, 3.58, 11.62], [6.31, 7.16, 11.62], [3.17, 7.16, 11.63], [1.57, 3.58, 11.63], [4.25, 5.84, 11.65], [0.48, 4.89, 11.64], [4.25, 1.31, 11.64], [0.49, 2.26, 11.64], [2.67, 3.58, 12.93], [2.07, 7.16, 12.93], [5.22, 3.58, 13.88], [5.83, 0.0, 13.88], [1.58, 0.0, 15.2], [3.16, 3.58, 15.2], [0.0, 3.58, 15.2], [4.74, 0.0, 15.2], [1.09, 2.26, 15.2], [3.65, 1.32, 15.2], [1.09, 4.9, 15.2], [3.65, 5.84, 15.2], [5.83, 0.0, 16.51], [5.22, 3.58, 16.51], [2.07, 0.0, 17.46], [2.67, 3.58, 17.46], [4.74, 3.58, 18.78], [0.0, 0.0, 18.78], [3.16, 0.0, 18.78], [1.58, 3.58, 18.78], [4.25, 5.84, 18.78], [0.49, 4.9, 18.78], [4.25, 1.32, 18.78], [0.49, 2.26, 18.78], [2.67, 3.58, 20.09], [2.07, 7.16, 20.09], [5.22, 3.58, 21.04], [5.83, 0.0, 21.04], [1.58, 0.0, 22.32], [3.15, 3.58, 22.33], [0.0, 3.58, 22.34], [4.73, 0.0, 22.33], [1.09, 2.27, 22.34], [3.64, 1.32, 22.33], [1.09, 4.9, 22.33], [3.65, 5.85, 22.33], [5.85, 0.0, 23.64], [5.2, 3.59, 23.65], [2.09, 0.0, 24.55], [2.65, 3.59, 24.57], [4.69, 3.59, 25.81], [0.04, 0.0, 25.8], [3.16, 0.01, 25.91], [1.58, 3.59, 25.93], [4.29, 5.86, 25.98], [0.44, 4.9, 26.0], [4.29, 1.32, 25.97], [0.44, 2.28, 26.0], [2.73, 3.59, 27.13], [2.01, 0.01, 27.11], [4.83, 0.01, 50.75], [3.76, 1.8, 49.53], [3.76, 1.8, 47.1], [4.83, 0.01, 45.88], [3.76, 1.8, 42.56], [4.82, 0.01, 41.33], [4.83, 0.01, 38.91], [3.76, 1.8, 37.68], [4.83, 0.01, 34.36], [3.76, 1.8, 33.13], [3.75, 1.8, 30.69], [4.84, 0.01, 29.48], [4.83, 3.59, 50.75], [3.76, 5.38, 49.53], [3.76, 5.38, 47.1], [4.83, 3.59, 45.88], [3.76, 5.38, 42.56], [4.82, 3.59, 41.33], [4.83, 3.59, 38.91], [3.76, 5.38, 37.68], [4.83, 3.59, 34.36], [3.76, 5.38, 33.13], [3.75, 5.38, 30.69], [4.86, 3.59, 29.5], [1.67, 1.8, 50.75], [0.6, 3.59, 49.53], [0.6, 3.59, 47.1], [1.67, 1.8, 45.88], [0.6, 3.59, 42.56], [1.66, 1.8, 41.33], [1.67, 1.8, 38.91], [0.6, 3.59, 37.68], [1.67, 1.8, 34.36], [0.6, 3.59, 33.15], [0.63, 3.59, 30.74], [1.65, 1.81, 29.51], [1.67, 5.38, 50.75], [0.6, 0.01, 49.53], [0.6, 0.01, 47.1], [1.67, 5.38, 45.88], [0.6, 0.01, 42.56], [1.66, 5.38, 41.33], [1.67, 5.38, 38.91], [0.6, 0.01, 37.68], [1.67, 5.38, 34.36], [0.6, 0.01, 33.14], [0.61, 0.01, 30.72], [1.65, 5.37, 29.51]], "relaxed_positions_A": [[5.16, 3.58, 6.85], [5.9, 0.0, 6.85], [1.53, 7.16, 8.16], [3.21, 3.58, 8.16], [0.0, 3.58, 8.03], [4.74, 7.16, 8.03], [1.14, 2.27, 7.98], [3.6, 1.3, 7.98], [1.14, 4.88, 7.97], [3.6, 5.85, 7.97], [5.81, 7.15, 9.4], [5.25, 3.58, 9.4], [2.05, 7.15, 10.33], [2.69, 3.58, 10.33], [4.74, 3.58, 11.62], [6.31, 7.16, 11.62], [3.17, 7.16, 11.63], [1.57, 3.58, 11.63], [4.25, 5.84, 11.65], [0.48, 4.89, 11.64], [4.25, 1.31, 11.64], [0.49, 2.26, 11.64], [2.67, 3.58, 12.93], [2.07, 7.16, 12.93], [5.22, 3.58, 13.88], [5.83, 0.0, 13.88], [1.58, 0.0, 15.2], [3.16, 3.58, 15.2], [0.0, 3.58, 15.2], [4.74, 0.0, 15.2], [1.09, 2.26, 15.2], [3.65, 1.32, 15.2], [1.09, 4.9, 15.2], [3.65, 5.84, 15.2], [5.83, 0.0, 16.51], [5.22, 3.58, 16.51], [2.07, 0.0, 17.46], [2.67, 3.58, 17.46], [4.74, 3.58, 18.78], [0.0, 0.0, 18.78], [3.16, 0.0, 18.78], [1.58, 3.58, 18.78], [4.25, 5.84, 18.78], [0.49, 4.9, 18.78], [4.25, 1.32, 18.78], [0.49, 2.26, 18.78], [2.67, 3.58, 20.09], [2.07, 7.16, 20.09], [5.22, 3.58, 21.04], [5.83, 0.0, 21.04], [1.58, 0.0, 22.36], [3.14, 3.58, 22.37], [-0.01, 3.58, 22.36], [4.73, 0.0, 22.35], [1.08, 2.27, 22.35], [3.65, 1.31, 22.34], [1.08, 4.89, 22.35], [3.65, 5.85, 22.34], [5.83, 0.0, 23.66], [5.21, 3.58, 23.67], [2.07, 0.0, 24.59], [2.64, 3.58, 24.61], [4.7, 3.58, 25.9], [0.01, 0.0, 25.88], [3.14, 0.0, 25.95], [1.57, 3.58, 25.97], [4.27, 5.85, 26.01], [0.44, 4.89, 26.04], [4.27, 1.31, 26.01], [0.44, 2.28, 26.04], [2.7, 3.58, 27.18], [2.0, 0.01, 27.16], [4.85, 0.01, 50.78], [3.79, 1.8, 49.56], [3.79, 1.8, 47.13], [4.85, 0.01, 45.91], [3.78, 1.79, 42.59], [4.85, 0.0, 41.36], [4.86, 0.0, 38.94], [3.79, 1.79, 37.71], [4.85, 0.01, 34.39], [3.79, 1.8, 33.16], [3.79, 1.8, 30.72], [4.88, 0.01, 29.5], [4.85, 3.59, 50.78], [3.79, 5.38, 49.56], [3.79, 5.38, 47.13], [4.85, 3.59, 45.91], [3.78, 5.37, 42.59], [4.85, 3.58, 41.36], [4.86, 3.58, 38.94], [3.79, 5.37, 37.71], [4.85, 3.59, 34.39], [3.79, 5.38, 33.16], [3.79, 5.38, 30.72], [4.89, 3.59, 29.51], [1.7, 1.8, 50.78], [0.63, 3.59, 49.56], [0.63, 3.59, 47.13], [1.7, 1.8, 45.91], [0.63, 3.58, 42.59], [1.69, 1.79, 41.36], [1.7, 1.79, 38.94], [0.63, 3.58, 37.71], [1.7, 1.8, 34.39], [0.62, 3.59, 33.19], [0.65, 3.59, 30.78], [1.68, 1.81, 29.56], [1.7, 5.38, 50.78], [0.63, 0.01, 49.56], [0.63, 0.01, 47.13], [1.7, 5.38, 45.91], [0.63, 0.0, 42.59], [1.69, 5.37, 41.36], [1.7, 5.37, 38.94], [0.63, 0.0, 37.71], [1.7, 5.38, 34.39], [0.63, 0.01, 33.18], [0.64, 0.01, 30.77], [1.68, 5.37, 29.56]], "largest_force_eV_per_A": 0.078}, "run_times": ["structure search with the learned potential PET-MAD and D3 (120 atoms): 212 s on 16 vCPUs (AMD EPYC).", "r²SCAN+rVV10 potentials and edges of a bulk crystal in our DFT code (12 atoms): 6 s on 16 vCPUs (AMD EPYC).", "HSE06 band edges of a bulk crystal in our DFT code (12 atoms): 31 s on 16 vCPUs (AMD EPYC).", "r²SCAN+rVV10 potentials and edges of a bulk crystal in our DFT code (8 atoms): 7 s on 16 vCPUs (Intel Xeon).", "HSE06 band edges of a bulk crystal in our DFT code (8 atoms): 7 s on 16 vCPUs (AMD EPYC).", "r²SCAN+rVV10 relaxation of a slab in our DFT code, 2 runs (72 to 120 atoms): 619 to 2,196 s each on 16 vCPUs (Intel Xeon).", "r²SCAN+rVV10 single point of a slab in our DFT code, 2 runs (72 to 120 atoms): 92 to 1,183 s each on 16 vCPUs (AMD EPYC, Intel Xeon).", "r²SCAN+rVV10 relaxation of a slab in our DFT code (48 atoms): 78 s on 16 vCPUs (Intel Xeon).", "r²SCAN+rVV10 single point of a slab in our DFT code (48 atoms): 67 s on 16 vCPUs (Intel Xeon)."]}